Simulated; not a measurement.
{"material": "Fddd InOF(011) on I4₁/amd ThSiO₄(100)", "family": "junctions of semiconductors and insulators", "design": {"substrate": "ThSiO4", "film": "InOF", "fit": 1}, "method": "One abrupt interface between two stoichiometric slabs in vacuum, at 0 K, with the film strained to the substrate. Indices are on the axes of each space group's standard setting. Each crystal was relaxed beforehand in r²SCAN+rVV10 in VASP. The learned potential PET-MAD ranked its faces and endings, and with D3 chose the arrangement, and but for magnetic metals and some other magnets set the film's thinning and inner displacements and each slab's far face, which DFT holds as they are. r²SCAN+rVV10 in our DFT code (PAW, 480 eV, dipole correction) relaxed up to 6 Å on each side of the interface, and the same atoms of each slab alone, for up to three pairs of endings. The values are those of the pair with the highest work of separation less the cost of its two cuts, which is the potential's less what the bare slabs gain in DFT. Band edges are those of the unstrained bulk crystals in HSE06, plus any spin–orbit shift from r²SCAN in VASP, lined up by the atoms' potentials in each slab's middle, and followed to the interface along any field there.", "check_against_measurements": {"summary": "The valence offsets were compared with published measurements on 103 pairs, whatever face was measured, and the conduction offsets on 40, many of them derived from measured gaps. They were 0.91 and 0.93 eV off (root mean square). Half of the valence offsets were within 0.38 eV, but 19 missed by over 1 eV, and the worst by 3.9 eV. Sorted afterwards, those with a face that is said to be made neutral by a partly filled plane, or with a warning of a field, did no better than predicting no change, and those with a gap of over 6 eV were about 1.2 eV off. The work and the dipole are unchecked. About a fifth of the library was added after this comparison: most of its magnets, ordered alloys and semimetals, every crystal of over 24 atoms, and those with Pr, Nd or a noble gas.", "properties": {"valence offset": {"bar": "missed, with a mean error in a change of 0.92 eV, against a bar of 0.35 and 1.76 for predicting no change", "least_change_taken_as_resolved": "0.95 eV"}, "conduction offset": {"bar": "missed, with a mean error in a change of 0.70 eV, against a bar of 0.35 and 1.42 for predicting no change", "least_change_taken_as_resolved": "0.95 eV"}}}, "known_limit": "Our DFT code often warns that a k-mesh, which is shifted off Γ, lacks the crystal's symmetry. For 107 bulk crystals with that warning, the HSE06 gaps were within 0.1 eV of VASP's. Its effect on the slabs is untested.", "warnings": ["Nothing tests how far the two crystals would react in time, or whether this interface could be grown. Other faces, endings or oxygen contents can give very different values."], "caution": "Some of these results are doubtful; see the notes after them.", "substrate": {"formula": "ThSiO4", "space_group": "I4_1/amd", "lattice_lengths_A": [7.125, 7.125, 6.331], "face": "(100)", "cells_in_the_ending": 1, "outer_planes_before_relaxing": "O₂, Th₂Si₂O₄ at 1.3 Å, O₂ at 2.5 Å", "on_the_relaxed_bare_face": "each element's outermost atom lies at a depth of 0.0 Å for O, 1.1 Å for Si and 1.2 Å for Th", "hse06_gap_eV": 6.8, "r2scan_rvv10_gap_without_spin_orbit_coupling_eV": 5.6, "spin_orbit_coupling_included": true, "bare_ionisation_energy_eV": 8.25, "bare_electron_affinity_eV": 1.45}, "film": {"formula": "InOF", "space_group": "Fddd", "lattice_lengths_A": [7.045, 8.39, 10.218], "face": "(011)", "cells_in_the_ending": 1, "outer_planes_before_relaxing": "F, O₂ at 0.9 Å, In₂ at 1.3 Å, F₂ at 1.6 Å (the cut goes through a plane of F₂, and leaves it partly filled, with F)", "on_the_relaxed_bare_face": "each element's outermost atom lies at a depth of 0.0 Å for F, 0.6 Å for O and 1.0 Å for In", "note": "The lattice lengths are the unstrained crystal's, and the bare levels the strained film's.", "hse06_gap_eV": 3.14, "r2scan_rvv10_gap_without_spin_orbit_coupling_eV": 2.12, "spin_orbit_coupling_included": true, "bare_ionisation_energy_eV": 7.99, "bare_electron_affinity_eV": 4.85}, "fit": "1 cell of InOF(011) on 1 of ThSiO₄(100), with [01-1] along [001], in 45.1 Å² and 144 atoms; the film is strained by +1.1% and −4.2% in the plane and +1.5% along its normal", "values": {"valence_offset_eV": 0.27, "conduction_offset_eV": -3.39, "work_of_separation_J_per_m2": 1.5, "shortest_distance_across_A": 2.1, "interface_dipole_eV": 0.01, "alignment": "straddling (type I), with the lower conduction edge in InOF and the higher valence edge in InOF"}, "standard_errors": {}, "definitions": {"valence_offset_eV": "The film's valence edge less the substrate's.", "conduction_offset_eV": "The film's conduction edge less the substrate's.", "work_of_separation_J_per_m2": "The energy to part the interface into two relaxed slabs, with the film still strained.", "shortest_distance_across_A": "The shortest distance between an atom of the substrate and one of the film.", "interface_dipole_eV": "How far joining raises the film's levels against the substrate's, from where a common vacuum level puts them."}, "search": ["the learned potential PET-MAD, with D3's dispersion, relaxed 32 placings, and has a work of separation of 1.53 J/m² for this one", "ThSiO₄ ends, before relaxing and in one cell of its face, in O₂, Th₂Si₂O₄ at 1.3 Å, O₂ at 2.5 Å", "InOF ends, before relaxing and in one cell of its face, in F, O₂ at 0.9 Å, In₂ at 1.3 Å, F₂ at 1.6 Å (the cut goes through a plane of F₂, and leaves it partly filled, with F)"], "other_endings": [], "bonding": "shortest distance across 2.10 Å (In–O, the film's atom first); contacts within 1.17 times their covalent radii and 0.7 Å of both atoms' shortest: In–O 4.4 per nm² at 2.10–2.24 Å, F–Th 2.2 per nm² at 2.30 Å, O–Th 2.2 per nm² at 2.54 Å", "structure": {"cell_A": [[6.331, 0.0, 0.0], [0.0, 7.124, 0.0], [0.0, 0.0, 53.76]], "symbols": "O O Th Th Si Si O O O O O O O O Th Th Si Si O O O O O O O O Th Th Si Si O O O O O O O O Th Th Si Si O O O O O O O O Th Th Si Si O O O O O O O O Th Th Si Si O O O O O O F O O In In F F In In O O F F O O In In F F In In O O F F O O In In F F In In O O F F O O In In F F In In O O F F O O In In F F In In O O F F O O In In F F In In O O F", "substrate_atoms": 72, "positions_from_the_learned_potential_A": [[5.18, 3.56, 6.77], [5.89, 7.12, 6.77], [1.46, 7.12, 7.96], [3.28, 3.56, 7.96], [0.01, 3.56, 7.88], [4.73, 7.12, 7.88], [1.1, 2.32, 7.86], [3.65, 1.24, 7.87], [1.1, 4.8, 7.86], [3.65, 5.88, 7.86], [5.72, 7.12, 9.23], [5.36, 3.56, 9.24], [2.09, 7.12, 10.22], [2.65, 3.56, 10.22], [4.77, 3.56, 11.49], [6.31, 7.12, 11.49], [3.15, 7.12, 11.47], [1.59, 3.56, 11.47], [4.2, 5.86, 11.49], [0.55, 4.82, 11.49], [4.19, 1.26, 11.49], [0.55, 2.3, 11.49], [2.63, 3.56, 12.74], [2.12, 0.0, 12.74], [5.29, 3.56, 13.78], [5.79, 0.0, 13.78], [1.58, 0.0, 15.04], [3.17, 3.56, 15.04], [0.0, 3.56, 15.04], [4.75, 0.0, 15.04], [1.04, 2.3, 15.04], [3.7, 1.26, 15.04], [1.04, 4.82, 15.04], [3.7, 5.86, 15.04], [5.79, 0.0, 16.3], [5.29, 3.56, 16.3], [2.12, 0.0, 17.34], [2.63, 3.56, 17.34], [4.75, 3.56, 18.6], [0.0, 0.0, 18.6], [3.17, 0.0, 18.6], [1.58, 3.56, 18.6], [4.21, 5.86, 18.6], [0.54, 4.82, 18.6], [4.21, 1.26, 18.6], [0.54, 2.3, 18.6], [2.63, 3.56, 19.86], [2.12, 0.0, 19.86], [5.29, 3.56, 20.9], [5.79, 0.0, 20.9], [1.59, 7.12, 22.17], [3.16, 3.56, 22.19], [0.0, 3.55, 22.16], [4.76, 0.0, 22.18], [1.05, 2.3, 22.13], [3.71, 1.26, 22.14], [1.04, 4.81, 22.17], [3.72, 5.86, 22.18], [5.82, 0.04, 23.42], [5.27, 3.52, 23.4], [2.2, 0.07, 24.39], [2.61, 3.48, 24.47], [4.71, 3.56, 25.69], [0.09, 7.09, 25.77], [3.25, 7.09, 25.64], [1.57, 3.57, 25.76], [4.31, 5.86, 25.57], [0.53, 4.81, 25.56], [4.29, 1.23, 25.79], [0.54, 2.29, 25.83], [2.62, 3.72, 27.0], [2.18, 6.91, 26.83], [5.0, 3.48, 46.99], [4.58, 6.98, 46.39], [1.42, 1.58, 46.37], [2.57, 7.04, 45.83], [5.67, 1.63, 45.94], [3.8, 2.13, 45.06], [0.83, 5.81, 46.23], [5.24, 5.12, 45.51], [2.06, 3.28, 45.27], [3.12, 5.06, 45.06], [0.01, 3.4, 44.82], [2.49, 0.34, 43.79], [6.04, 0.6, 44.08], [2.13, 3.34, 43.09], [5.22, 5.2, 43.21], [0.04, 3.46, 42.65], [3.19, 5.15, 42.7], [1.28, 5.85, 42.25], [4.58, 2.39, 42.38], [2.7, 1.57, 42.01], [5.85, 6.98, 42.09], [0.61, 1.6, 41.6], [3.78, 6.91, 41.6], [0.09, 4.25, 40.71], [3.27, 4.25, 40.71], [5.91, 6.91, 39.83], [2.74, 1.6, 39.83], [3.84, 6.95, 39.38], [0.67, 1.55, 39.38], [5.15, 2.47, 39.06], [1.98, 6.03, 39.07], [0.14, 5.11, 38.75], [3.3, 3.39, 38.75], [4.39, 5.16, 38.3], [1.23, 3.34, 38.31], [3.87, 0.69, 37.42], [0.72, 0.69, 37.42], [3.36, 3.34, 36.54], [0.19, 5.16, 36.54], [1.29, 3.39, 36.09], [4.45, 5.11, 36.09], [2.61, 6.03, 35.77], [5.77, 2.47, 35.78], [3.92, 1.55, 35.46], [0.75, 6.95, 35.46], [1.85, 1.6, 35.01], [5.01, 6.91, 35.02], [1.32, 4.25, 34.13], [4.5, 4.25, 34.13], [0.86, 6.89, 33.28], [3.96, 1.57, 33.2], [5.11, 6.95, 32.85], [1.87, 1.6, 32.8], [6.3, 2.29, 32.27], [3.32, 5.95, 32.35], [1.43, 5.13, 32.17], [4.51, 3.43, 32.21], [5.72, 5.14, 31.79], [2.44, 3.35, 31.65], [5.11, 0.28, 30.73], [1.76, 0.49, 30.94], [4.66, 3.43, 30.07], [1.41, 5.18, 29.78], [2.63, 3.51, 29.29], [5.66, 5.29, 29.6], [3.76, 5.73, 28.87], [0.85, 2.32, 29.15], [5.26, 1.62, 29.13], [2.03, 7.08, 28.92], [3.29, 1.58, 28.69], [6.21, 7.04, 28.24], [5.53, 3.91, 27.78]], "relaxed_positions_A": [[5.18, 3.56, 6.77], [5.89, 7.12, 6.77], [1.46, 7.12, 7.96], [3.28, 3.56, 7.96], [0.01, 3.56, 7.88], [4.73, 7.12, 7.88], [1.1, 2.32, 7.86], [3.65, 1.24, 7.87], [1.1, 4.8, 7.86], [3.65, 5.88, 7.86], [5.72, 7.12, 9.23], [5.36, 3.56, 9.24], [2.09, 7.12, 10.22], [2.65, 3.56, 10.22], [4.77, 3.56, 11.49], [6.31, 7.12, 11.49], [3.15, 7.12, 11.47], [1.59, 3.56, 11.47], [4.2, 5.86, 11.49], [0.55, 4.82, 11.49], [4.19, 1.26, 11.49], [0.55, 2.3, 11.49], [2.63, 3.56, 12.74], [2.12, 0.0, 12.74], [5.29, 3.56, 13.78], [5.79, 0.0, 13.78], [1.58, 0.0, 15.04], [3.17, 3.56, 15.04], [0.0, 3.56, 15.04], [4.75, 0.0, 15.04], [1.04, 2.3, 15.04], [3.7, 1.26, 15.04], [1.04, 4.82, 15.04], [3.7, 5.86, 15.04], [5.79, 0.0, 16.3], [5.29, 3.56, 16.3], [2.12, 0.0, 17.34], [2.63, 3.56, 17.34], [4.75, 3.56, 18.6], [0.0, 0.0, 18.6], [3.17, 0.0, 18.6], [1.58, 3.56, 18.6], [4.21, 5.86, 18.6], [0.54, 4.82, 18.6], [4.21, 1.26, 18.6], [0.54, 2.3, 18.6], [2.63, 3.56, 19.86], [2.12, 0.0, 19.86], [5.29, 3.56, 20.9], [5.79, 0.0, 20.9], [1.59, 7.13, 22.16], [3.16, 3.56, 22.17], [-0.0, 3.56, 22.16], [4.76, 0.01, 22.18], [1.05, 2.3, 22.15], [3.71, 1.26, 22.15], [1.04, 4.82, 22.18], [3.72, 5.86, 22.19], [5.82, 0.04, 23.43], [5.28, 3.52, 23.42], [2.19, 0.07, 24.42], [2.61, 3.49, 24.51], [4.71, 3.56, 25.69], [0.09, 7.09, 25.75], [3.24, 7.09, 25.66], [1.57, 3.57, 25.78], [4.3, 5.86, 25.61], [0.52, 4.81, 25.6], [4.28, 1.23, 25.82], [0.54, 2.29, 25.85], [2.6, 3.72, 27.04], [2.17, 6.92, 26.86], [4.99, 3.49, 47.01], [4.58, 6.99, 46.4], [1.41, 1.58, 46.38], [2.56, 7.04, 45.85], [5.66, 1.64, 45.96], [3.79, 2.13, 45.08], [0.82, 5.82, 46.25], [5.23, 5.12, 45.53], [2.06, 3.28, 45.29], [3.11, 5.07, 45.08], [0.0, 3.4, 44.84], [2.48, 0.34, 43.81], [6.03, 0.6, 44.1], [2.13, 3.34, 43.1], [5.22, 5.21, 43.23], [0.03, 3.46, 42.67], [3.19, 5.15, 42.71], [1.28, 5.86, 42.27], [4.57, 2.4, 42.39], [2.69, 1.58, 42.03], [5.84, 6.99, 42.1], [0.61, 1.6, 41.61], [3.77, 6.91, 41.62], [0.08, 4.26, 40.73], [3.26, 4.26, 40.73], [5.9, 6.91, 39.84], [2.74, 1.6, 39.85], [3.83, 6.96, 39.4], [0.66, 1.55, 39.4], [5.15, 2.47, 39.08], [1.98, 6.03, 39.09], [0.13, 5.11, 38.77], [3.3, 3.4, 38.77], [4.39, 5.16, 38.32], [1.23, 3.35, 38.33], [3.86, 0.69, 37.44], [0.71, 0.69, 37.44], [3.35, 3.35, 36.55], [0.19, 5.16, 36.56], [1.28, 3.4, 36.11], [4.45, 5.11, 36.11], [2.6, 6.04, 35.79], [5.76, 2.47, 35.8], [3.91, 1.55, 35.48], [0.75, 6.96, 35.48], [1.84, 1.6, 35.03], [5.01, 6.91, 35.03], [1.31, 4.26, 34.15], [4.5, 4.26, 34.15], [0.85, 6.9, 33.32], [3.95, 1.59, 33.24], [5.11, 6.96, 32.86], [1.87, 1.6, 32.81], [6.28, 2.29, 32.34], [3.31, 5.94, 32.47], [1.42, 5.14, 32.15], [4.49, 3.44, 32.22], [5.7, 5.16, 31.8], [2.42, 3.35, 31.69], [5.07, 0.32, 30.76], [1.81, 0.44, 30.99], [4.64, 3.44, 30.1], [1.4, 5.17, 29.81], [2.62, 3.52, 29.26], [5.65, 5.27, 29.6], [3.74, 5.72, 28.9], [0.83, 2.32, 29.31], [5.24, 1.63, 29.12], [2.01, 7.08, 28.94], [3.26, 1.57, 28.74], [6.2, 7.04, 28.28], [5.54, 3.86, 27.81]], "largest_force_eV_per_A": 0.048}, "notes_on_the_results": {"warnings": ["InOF's bare levels, and so the dipole, are those of its partly filled plane, and may be far from a real surface's. So may the line-up, where the crystals hardly bond."]}, "run_times": ["structure search with the learned potential PET-MAD and D3 (144 atoms): 503 s on 16 vCPUs (AMD EPYC).", "r²SCAN+rVV10 potentials and edges of a bulk crystal in our DFT code, 2 runs (12 atoms): 6 to 18 s each on 16 vCPUs (AMD EPYC).", "HSE06 band edges of a bulk crystal in our DFT code, 2 runs (12 atoms): 10 to 11 s each on 16 vCPUs (AMD EPYC).", "r²SCAN+rVV10 relaxation of a slab in our DFT code, 3 runs (72 to 144 atoms): 62 to 474 s each on 16 vCPUs (Intel Xeon).", "r²SCAN+rVV10 single point of a slab in our DFT code, 3 runs (72 to 144 atoms): 34 to 281 s each on 16 vCPUs (AMD EPYC, Intel Xeon)."]}